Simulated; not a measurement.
{"property": "segregation of a dopant, solute or vacancy to a planar fault", "host": "GaSb", "host_structure": "zinc-blende", "fault": "intrinsic stacking fault on (1 1 1)", "guest": "In on a site of Ga, neutral", "series": ["Guests on sites of Ga at the intrinsic stacking fault on (1 1 1) in zinc-blende GaSb"], "definition": "A segregation energy is that of the cell with the guest at a site, less that with it at the reference, 13.7 Å from the fault's middle. A negative one means that the fault binds the guest. The record is for this charge alone, which needn't be the stable one.", "method": "r²SCAN, with plane waves and PAW, in a fixed periodic cell of 192 sites, in which the faults lie 28 Å apart and the guest 15.0 Å from its images. The learned potential PET-MAD, which knows no charge, relaxed 20 starts, with the guest or its neighbours pushed off each site. r²SCAN relaxed every atom, from each ideal site, shaken and without symmetry. The plane waves faded out smoothly about a cutoff of 360 eV, with Gaussian smearing of 0.01 eV, and energies are taken to zero width. The k-mesh was 2×2×1, shifted off Γ. The DFT code's search for lower electronic states ran on each final structure, and included magnetic ones. HSE06 and PBEsol repeated the main sites as single points on r²SCAN's structures, at 300 and 300 eV. The structures were scaled by 0.997 for PBEsol, which brings the pure host to that functional's own volume. There is no spin–orbit coupling, and no vibration or temperature. Neighbours are listed out to 3.24 Å, or to 1.22 times the nearest one's distance if that is more.", "known_errors": "No segregation energy has been checked against a measurement. Wider or longer cells moved ten guests' energies by 0.003 eV (3%) on average, and at most by 0.019. A search with about three times the starts, and harder shakes, changed one of 32 cases drawn at random by over 0.01 eV: an interstitial H, by 0.08. None of those guests had a lone pair.", "segregation_energy_on_the_site_nearest_the_fault's_middle_eV": {"r2SCAN": -0.033, "HSE06": -0.028, "PBEsol": -0.029}, "agreement": "The methods agree on the sign. They span 0.005, or 17% of their mean size.", "sites": [{"height_ang": 0.45, "segregation_energy_eV": {"r2SCAN": -0.033, "HSE06": -0.028, "PBEsol": -0.029}, "r2SCAN": {"without_the_guest": {"stacking": "hexagonal", "neighbours_ang": "3 Sb at 2.658, 1 Sb at 2.669", "bader_charge_e": 0.38}, "neighbours_ang": "3 Sb at 2.794, 1 Sb at 2.800", "move_off_the_site_ang": 0.01, "bader_charge_e": 0.5, "gap_on_a_mesh_that_misses_the_band_edges_eV": 1.05}}, {"height_ang": -3.12, "segregation_energy_eV": {"r2SCAN": -0.021, "HSE06": -0.018, "PBEsol": -0.019}, "r2SCAN": {"without_the_guest": {"stacking": "hexagonal", "neighbours_ang": "3 Sb at 2.656, 1 Sb at 2.670", "bader_charge_e": 0.38}, "neighbours_ang": "3 Sb at 2.790, 1 Sb at 2.800", "move_off_the_site_ang": 0.0, "bader_charge_e": 0.5, "gap_on_a_mesh_that_misses_the_band_edges_eV": 1.06}}, {"height_ang": 4.0, "segregation_energy_eV": {"r2SCAN": -0.01}, "r2SCAN": {"without_the_guest": {"stacking": "cubic", "neighbours_ang": "4 Sb at 2.656", "bader_charge_e": 0.38}, "neighbours_ang": "4 Sb at 2.790", "move_off_the_site_ang": 0.0, "bader_charge_e": 0.5, "gap_on_a_mesh_that_misses_the_band_edges_eV": 1.06}}, {"height_ang": 11.08, "segregation_energy_eV": {"r2SCAN": 0.0}, "r2SCAN": {"without_the_guest": {"stacking": "cubic", "neighbours_ang": "4 Sb at 2.655", "bader_charge_e": 0.38}, "neighbours_ang": "4 Sb at 2.788", "move_off_the_site_ang": 0.0, "bader_charge_e": 0.5, "gap_on_a_mesh_that_misses_the_band_edges_eV": 1.06}}, {"height_ang": -13.74, "role": "the reference", "stands_at_eV": 0.0, "r2SCAN": {"without_the_guest": {"stacking": "cubic", "neighbours_ang": "4 Sb at 2.655", "bader_charge_e": 0.38}, "neighbours_ang": "4 Sb at 2.788", "move_off_the_site_ang": 0.0, "bader_charge_e": 0.5, "gap_on_a_mesh_that_misses_the_band_edges_eV": 1.06}}], "change_in_the_fault's_energy_for_each_percent_of_those_sites_mJ_per_m2": {"about": "It's an estimate for dilute guests spread at random, with no segregation. One part sums the energies on the 3 atomic planes of Ga nearest the fault, and is uncertain by about 0.1, from the reference alone. The other is from the clean fault's energies in the DFT code under biaxial strains of ±2%, as each per cent changes the lattice by +0.069%, taken as alike along all axes.", "r2SCAN": -0.2, "its_parts": {"from_the_sites": -0.6, "from_the_lattice": 0.4}}, "relaxation_volume_at_the_reference_from_the_cell's_pressure_r2SCAN_ang3": 12.0, "clean_fault_r2SCAN": {"energy_mJ_per_m2": 48.8, "expansion_along_the_normal_ang": 0.031, "volume_for_each_site_ang3": 28.86}, "perfect_crystal_r2SCAN": {"space_group": "F-43m (216)", "unstrained_cell_to_which_the_indices_refer": {"a_ang": 6.132, "b_ang": 6.132, "c_ang": 6.132, "alpha": 90.0, "beta": 90.0, "gamma": 90.0}, "bulk_modulus_at_fixed_shape_and_sites_GPa": 54, "unstrained_gap_eV": 0.42}, "structures_r2SCAN": {"about": "The atoms are those nearest the guest, in Å from it, with z along the fault's normal.", "cell_ang": [[13.009, -7.511, 0.0], [0.0, 15.021, 0.0], [0.0, 0.0, 28.356]], "at_a_height_of_0.45_ang": ["In 0.000 0.000 0.000", "Sb -2.277 -1.315 -0.943", "Sb 0.000 2.630 -0.942", "Sb 2.278 -1.315 -0.942", "Sb 0.002 0.001 2.800", "Ga 4.373 -0.005 -0.006", "Ga 2.182 3.790 -0.007", "Ga -2.192 -3.786 -0.007", "Ga 2.190 -3.786 -0.006", "Ga -4.374 -0.005 -0.007", "Ga -2.183 3.790 -0.006", "Ga -2.185 -1.261 3.585", "Ga 2.189 -1.261 3.586", "Ga 0.002 2.527 3.586", "Ga -2.187 -1.263 -3.599", "Ga 0.001 2.527 -3.599", "Ga 2.189 -1.262 -3.599", "Sb 0.000 0.000 -4.440"], "at_the_reference": ["In 0.000 0.000 0.000", "Sb 2.275 1.314 -0.931", "Sb -0.001 -2.628 -0.931", "Sb -2.276 1.314 -0.931", "Sb 0.000 0.000 2.789", "Ga 4.372 0.003 -0.002", "Ga -2.184 -3.788 -0.002", "Ga 2.184 -3.787 -0.002", "Ga -4.372 0.003 -0.002", "Ga -2.188 3.785 -0.002", "Ga 2.188 3.786 -0.002", "Ga -2.186 -1.262 3.573", "Ga 2.186 -1.262 3.573", "Ga 0.000 2.525 3.573", "Ga 0.000 -2.527 -3.573", "Ga 2.189 1.264 -3.573", "Ga -2.189 1.264 -3.573"]}, "run_times": ["r²SCAN relaxation of the perfect crystal, in the DFT code (2 atoms): 9 s on 8 vCPUs (AMD EPYC).", "r²SCAN relaxation of a fault, with single points of it and of the perfect crystal, in the DFT code (16 atoms): 70 s on 16 vCPUs (AMD EPYC).", "a search of a guest's sites and forms on the learned potential PET-MAD (192 atoms): 81 s on 16 vCPUs (Intel Xeon).", "r²SCAN runs of the wide cell without a guest, in the DFT code, 2 runs (192 atoms): 33 to 234 s each on 16 vCPUs (AMD EPYC).", "r²SCAN relaxation and single point of a guest at one site, in the DFT code, 5 runs (192 atoms): 517 to 1,276 s each on 16 vCPUs (AMD EPYC, Intel Xeon).", "HSE06 single points on r²SCAN's structures, in the DFT code (192 atoms): 73 s on one H100.", "PBEsol search for the perfect crystal's volume, in the DFT code (2 atoms): 5 s on 8 vCPUs (AMD EPYC).", "PBEsol single points on r²SCAN's structures, in the DFT code, 3 runs (192 atoms): 350 to 419 s each on 16 vCPUs (Intel Xeon 6975P-C)."]}